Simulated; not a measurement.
{"material": "R-3c Al₂O₃(01-12) on Cmme Pb₂OClF(001)", "family": "junctions of semiconductors and insulators", "design": {"substrate": "Pb2OClF", "film": "Al2O3", "fit": 1}, "method": "One abrupt interface between two stoichiometric slabs in vacuum, at 0 K, with the film strained to the substrate. Indices are on the axes of each space group's standard setting. Each crystal was relaxed beforehand in r²SCAN+rVV10 in VASP. The learned potential PET-MAD ranked its faces and endings, and with D3 chose the arrangement, and but for magnetic metals and some other magnets set the film's thinning and inner displacements and each slab's far face, which DFT holds as they are. r²SCAN+rVV10 in our DFT code (PAW, 480 eV, dipole correction) relaxed up to 6 Å on each side of the interface, and the same atoms of each slab alone, for up to three pairs of endings. The values are those of the pair with the highest work of separation less the cost of its two cuts, which is the potential's less what the bare slabs gain in DFT. Band edges are those of the unstrained bulk crystals in HSE06, plus any spin–orbit shift from r²SCAN in VASP, lined up by the atoms' potentials in each slab's middle, and followed to the interface along any field there.", "check_against_measurements": {"summary": "The valence offsets were compared with published measurements on 103 pairs, whatever face was measured, and the conduction offsets on 40, many of them derived from measured gaps. They were 0.91 and 0.93 eV off (root mean square). Half of the valence offsets were within 0.38 eV, but 19 missed by over 1 eV, and the worst by 3.9 eV. Sorted afterwards, those with a face that is said to be made neutral by a partly filled plane, or with a warning of a field, did no better than predicting no change, and those with a gap of over 6 eV were about 1.2 eV off. The work and the dipole are unchecked. About a fifth of the library was added after this comparison: most of its magnets, ordered alloys and semimetals, every crystal of over 24 atoms, and those with Pr, Nd or a noble gas.", "properties": {"valence offset": {"bar": "missed, with a mean error in a change of 0.92 eV, against a bar of 0.35 and 1.76 for predicting no change", "least_change_taken_as_resolved": "0.95 eV"}, "conduction offset": {"bar": "missed, with a mean error in a change of 0.70 eV, against a bar of 0.35 and 1.42 for predicting no change", "least_change_taken_as_resolved": "0.95 eV"}}}, "known_limit": "Our DFT code often warns that a k-mesh, which is shifted off Γ, lacks the crystal's symmetry. For 107 bulk crystals with that warning, the HSE06 gaps were within 0.1 eV of VASP's. Its effect on the slabs is untested.", "warnings": ["Nothing tests how far the two crystals would react in time, or whether this interface could be grown. Other faces, endings or oxygen contents can give very different values."], "caution": "Some of these results are doubtful; see the notes after them.", "substrate": {"formula": "Pb2OClF", "space_group": "Cmme", "lattice_lengths_A": [5.727, 12.467, 5.735], "face": "(001)", "cells_in_the_ending": 1, "outer_planes_before_relaxing": "F, Pb₂Cl at 1.6 Å, O₂ at 2.9 Å (the cut goes through a plane of F₂, and leaves it partly filled, with F)", "on_the_relaxed_bare_face": "each element's outermost atom lies at a depth of 0.0 Å for F, 1.4 Å for Pb, 1.5 Å for Cl and 2.6 Å for O", "hse06_gap_eV": 3.34, "r2scan_rvv10_gap_without_spin_orbit_coupling_eV": 2.87, "spin_orbit_coupling_included": true, "bare_ionisation_energy_eV": 7.15, "bare_electron_affinity_eV": 3.81}, "film": {"formula": "Al2O3", "space_group": "R-3c", "lattice_lengths_A": [4.749, 4.749, 12.952], "face": "(01-12)", "cells_in_the_ending": 1, "outer_planes_before_relaxing": "O₂, Al₂ at 0.4 Å, O₂ at 1.1 Å, Al₂ at 1.8 Å", "on_the_relaxed_bare_face": "each element's outermost atom lies at a depth of 0.0 Å for O and 0.4 Å for Al", "note": "The lattice lengths are the unstrained crystal's, and the bare levels the strained film's.", "hse06_gap_eV": 8.2, "r2scan_rvv10_gap_without_spin_orbit_coupling_eV": 7.18, "spin_orbit_coupling_included": false, "bare_ionisation_energy_eV": 8.25, "bare_electron_affinity_eV": 0.05}, "fit": "3 cells of Al₂O₃(01-12) on 2 of Pb₂OClF(001), with [2-201] along [1-10], in 71.4 Å² and 230 atoms; the film is strained by +1.9% and −3.9% in the plane and +1.1% along its normal", "values": {"valence_offset_eV": -0.79, "conduction_offset_eV": 4.06, "work_of_separation_J_per_m2": 1.06, "shortest_distance_across_A": 1.78, "interface_dipole_eV": 0.3, "alignment": "straddling (type I), with the lower conduction edge in Pb₂OClF and the higher valence edge in Pb₂OClF"}, "standard_errors": {}, "definitions": {"valence_offset_eV": "The film's valence edge less the substrate's.", "conduction_offset_eV": "The film's conduction edge less the substrate's.", "work_of_separation_J_per_m2": "The energy to part the interface into two relaxed slabs, with the film still strained.", "shortest_distance_across_A": "The shortest distance between an atom of the substrate and one of the film.", "interface_dipole_eV": "How far joining raises the film's levels against the substrate's, from where a common vacuum level puts them."}, "search": ["the learned potential PET-MAD, with D3's dispersion, relaxed 32 placings, and has a work of separation of 1.07 J/m² for this one", "Pb₂OClF ends, before relaxing and in one cell of its face, in F, Pb₂Cl at 1.6 Å, O₂ at 2.9 Å (the cut goes through a plane of F₂, and leaves it partly filled, with F)", "Al₂O₃ ends, before relaxing and in one cell of its face, in O₂, Al₂ at 0.4 Å, O₂ at 1.1 Å, Al₂ at 1.8 Å"], "other_endings": [], "bonding": "shortest distance across 1.78 Å (Al–F, the film's atom first); contacts within 1.17 times their covalent radii and 0.7 Å of both atoms' shortest: Al–F 2.8 per nm² at 1.78–1.80 Å, Al–Cl 1.4 per nm² at 2.57 Å", "structure": {"cell_A": [[-2.863, 6.234, 0.0], [-8.59, -6.234, 0.0], [0.0, 0.0, 53.76]], "symbols": "F Cl Pb Pb O O Pb Pb Cl F F Cl Pb Pb O O Pb Pb Cl F F Cl Pb Pb O O Pb Pb Cl F F Cl Pb Pb O O Pb Pb Cl F F Cl Pb Pb O O Pb Pb Cl F F Cl Pb Pb O O Pb Pb Cl F F Cl Pb Pb O O Pb Pb Cl F F Cl Pb Pb O O Pb Pb Cl F O O Al Al O O Al Al O O O O Al Al O O Al Al O O O O Al Al O O Al Al O O O O Al Al O O Al Al O O O O Al Al O O Al Al O O O O Al Al O O Al Al O O O O Al Al O O Al Al O O O O Al Al O O Al Al O O O O Al Al O O Al Al O O O O Al Al O O Al Al O O O O Al Al O O Al Al O O O O Al Al O O Al Al O O O O Al Al O O Al Al O O O O Al Al O O Al Al O O O O Al Al O O Al Al O O", "substrate_atoms": 80, "positions_from_the_learned_potential_A": [[-4.26, -0.02, 6.91], [-8.59, -3.11, 8.43], [-2.98, 1.28, 8.3], [-2.74, 4.95, 8.3], [-4.29, 0.0, 9.66], [-1.43, 0.0, 9.5], [-8.54, -1.3, 10.87], [-8.64, -4.93, 10.87], [-2.86, 3.13, 10.84], [-4.29, -0.0, 12.49], [-1.43, 0.0, 12.49], [-8.59, -3.12, 14.08], [-2.86, 1.3, 14.09], [-2.86, 4.93, 14.09], [-4.29, -0.0, 15.36], [-1.43, 0.0, 15.36], [-8.59, -1.3, 16.63], [-8.59, -4.93, 16.63], [-2.86, 3.12, 16.64], [-4.29, -0.0, 18.23], [-1.43, 0.0, 18.23], [-8.59, -3.12, 19.81], [-2.86, 1.3, 19.82], [-2.86, 4.93, 19.82], [-4.29, -0.0, 21.09], [-1.43, 0.0, 21.09], [-8.59, -1.3, 22.36], [-8.59, -4.93, 22.36], [-2.86, 3.12, 22.37], [-4.29, -0.0, 23.96], [-1.43, 0.0, 23.96], [-8.5, -2.99, 25.52], [-2.91, 1.26, 25.57], [-2.86, 4.95, 25.51], [-4.31, -0.08, 26.84], [-1.44, 0.01, 26.77], [-8.72, -1.22, 28.18], [-8.65, -4.73, 28.0], [-2.77, 3.2, 27.91], [-0.88, -0.17, 29.41], [-9.99, -0.02, 6.91], [-5.73, 3.12, 8.43], [-8.71, 1.28, 8.3], [-5.6, -1.28, 8.3], [-10.02, 0.0, 9.66], [-7.16, 0.0, 9.5], [-2.81, -1.3, 10.87], [-5.78, 1.3, 10.87], [-5.72, -3.1, 10.84], [-10.02, -0.0, 12.49], [-7.16, -0.0, 12.49], [-5.73, 3.12, 14.08], [-8.59, 1.3, 14.09], [-5.73, -1.3, 14.09], [-10.02, -0.0, 15.36], [-7.16, -0.0, 15.36], [-2.86, -1.3, 16.63], [-5.73, 1.3, 16.63], [-5.73, -3.12, 16.64], [-10.02, -0.0, 18.23], [-7.16, -0.0, 18.23], [-5.73, 3.12, 19.81], [-8.59, 1.3, 19.82], [-5.73, -1.3, 19.82], [-10.02, -0.0, 21.09], [-7.16, -0.0, 21.09], [-2.86, -1.3, 22.36], [-5.73, 1.3, 22.36], [-5.73, -3.12, 22.37], [-10.02, -0.0, 23.96], [-7.16, -0.0, 23.96], [-5.82, 2.95, 25.65], [-8.54, 1.24, 25.62], [-5.7, -1.31, 25.55], [-10.04, -0.0, 26.91], [-7.14, -0.1, 26.96], [-2.63, -1.44, 28.11], [-5.65, 1.06, 28.27], [-5.72, -3.75, 28.6], [-3.7, 0.16, 29.44], [-4.31, 3.8, 46.85], [-4.17, -2.15, 46.83], [-4.04, 2.12, 46.43], [-2.72, -1.22, 46.43], [-3.71, 0.31, 45.89], [-1.1, -0.25, 45.88], [-3.51, 4.29, 45.11], [-2.1, 1.12, 45.1], [-5.36, -1.64, 44.67], [-2.62, -1.9, 44.68], [-2.47, 0.53, 43.38], [-3.3, 4.94, 43.38], [-2.38, -1.24, 43.0], [-5.72, -2.26, 43.0], [-4.81, 3.28, 42.28], [-4.1, -1.42, 42.28], [-1.76, 1.02, 41.55], [-3.2, 4.12, 41.55], [-1.68, -0.76, 41.2], [-3.71, 1.08, 41.2], [-3.57, 3.51, 39.84], [-3.45, -2.48, 39.84], [-5.4, -2.42, 39.49], [-2.05, -1.37, 39.49], [-3.05, 0.02, 38.77], [-3.3, 5.71, 38.76], [-4.77, -0.17, 38.04], [-1.44, 0.86, 38.04], [-4.7, -1.94, 37.69], [-4.81, 4.05, 37.69], [-1.81, 0.25, 36.33], [-4.56, 0.49, 36.33], [-4.59, 4.71, 35.98], [-5.06, -2.55, 35.98], [-4.16, 2.99, 35.29], [-3.46, -1.7, 35.28], [-1.1, 0.74, 34.54], [-4.46, -0.32, 34.53], [-3.88, 5.19, 34.19], [-3.05, 0.79, 34.18], [-4.85, -0.93, 32.84], [-5.65, 3.48, 32.9], [-4.77, -2.7, 32.42], [-4.26, 4.61, 32.48], [-2.4, -0.27, 31.76], [-2.62, 5.39, 31.71], [-4.17, -0.5, 31.03], [-0.81, 0.62, 31.02], [-3.94, -2.23, 30.73], [-4.13, 3.72, 30.75], [-6.21, -0.36, 46.85], [-8.94, -0.07, 46.83], [-5.95, -2.04, 46.43], [-7.49, 0.86, 46.43], [-5.62, -3.84, 45.89], [-5.87, 1.83, 45.88], [-5.42, 0.14, 45.11], [-6.87, 3.2, 45.1], [-10.14, 0.44, 44.67], [-7.39, 0.18, 44.68], [-7.24, 2.61, 43.38], [-5.21, 0.79, 43.38], [-7.16, 0.84, 43.0], [-10.49, -0.19, 43.0], [-6.72, -0.88, 42.28], [-8.88, 0.66, 42.28], [-6.53, 3.09, 41.55], [-5.11, -0.04, 41.55], [-6.46, 1.32, 41.2], [-5.62, -3.08, 41.2], [-5.48, -0.64, 39.84], [-8.23, -0.4, 39.84], [-10.17, -0.34, 39.49], [-6.82, 0.71, 39.49], [-7.83, 2.1, 38.77], [-5.21, 1.55, 38.76], [-6.68, -4.32, 38.04], [-6.21, 2.94, 38.04], [-9.47, 0.14, 37.69], [-6.72, -0.1, 37.69], [-6.58, 2.33, 36.33], [-6.47, -3.66, 36.33], [-6.5, 0.55, 35.98], [-9.83, -0.47, 35.98], [-6.07, -1.16, 35.27], [-8.22, 0.37, 35.26], [-5.88, 2.81, 34.56], [-6.36, -4.48, 34.51], [-5.8, 1.04, 34.18], [-4.96, -3.36, 34.16], [-9.56, 1.14, 32.8], [-7.56, -0.65, 32.83], [-9.54, -0.63, 32.44], [-6.15, 0.46, 32.45], [-7.16, 1.81, 31.66], [-4.58, 1.27, 31.72], [-8.96, 1.6, 30.92], [-5.55, 2.78, 31.19], [-8.7, -0.15, 30.53], [-6.03, -0.43, 30.61], [-8.12, -4.51, 46.85], [-2.26, 2.01, 46.83], [-10.72, 0.04, 46.43], [-9.4, -3.3, 46.43], [-10.39, -1.76, 45.89], [-7.78, -2.33, 45.88], [-7.33, -4.02, 45.11], [-8.78, -0.95, 45.1], [-3.46, 2.52, 44.67], [-9.3, -3.98, 44.68], [-9.15, -1.55, 43.38], [-7.12, -3.37, 43.38], [-9.06, -3.32, 43.0], [-3.81, 1.89, 43.0], [-8.63, -5.03, 42.28], [-2.2, 2.74, 42.28], [-8.44, -1.06, 41.55], [-7.02, -4.19, 41.55], [-8.36, -2.84, 41.2], [-10.39, -1.0, 41.2], [-7.38, -4.8, 39.84], [-1.54, 1.67, 39.84], [-3.49, 1.74, 39.49], [-8.73, -3.45, 39.49], [-9.73, -2.06, 38.77], [-7.12, -2.6, 38.76], [-2.86, 3.99, 38.04], [-8.12, -1.22, 38.04], [-2.79, 2.21, 37.69], [-8.63, -4.26, 37.69], [-8.49, -1.83, 36.33], [-2.65, 4.65, 36.33], [-8.41, -3.6, 35.98], [-3.15, 1.61, 35.98], [-7.97, -5.32, 35.26], [-1.54, 2.45, 35.28], [-7.79, -1.35, 34.53], [-2.54, 3.83, 34.55], [-7.7, -3.12, 34.14], [-9.72, -1.29, 34.17], [-2.9, 3.2, 32.89], [-0.85, 1.38, 32.86], [-2.82, 1.43, 32.45], [-8.08, -3.75, 32.4], [-9.06, -2.31, 31.64], [-6.47, -2.88, 31.65], [-2.34, 3.61, 31.14], [-7.43, -1.38, 31.14], [-2.05, 1.94, 30.75], [-7.94, -4.61, 30.67]], "relaxed_positions_A": [[-4.26, -0.02, 6.91], [-8.59, -3.11, 8.43], [-2.98, 1.28, 8.3], [-2.74, 4.95, 8.3], [-4.29, 0.0, 9.66], [-1.43, 0.0, 9.5], [-8.54, -1.3, 10.87], [-8.64, -4.93, 10.87], [-2.86, 3.13, 10.84], [-4.29, 0.0, 12.49], [-1.43, 0.0, 12.49], [-8.59, -3.12, 14.08], [-2.86, 1.3, 14.09], [-2.86, 4.93, 14.09], [-4.29, 0.0, 15.36], [-1.43, 0.0, 15.36], [-8.59, -1.3, 16.63], [-8.59, -4.93, 16.63], [-2.86, 3.12, 16.64], [-4.29, 0.0, 18.23], [-1.43, 0.0, 18.23], [-8.59, -3.12, 19.81], [-2.86, 1.3, 19.82], [-2.86, 4.93, 19.82], [-4.29, 0.0, 21.09], [-1.43, 0.0, 21.09], [-8.59, -1.3, 22.36], [-8.59, -4.93, 22.36], [-2.86, 3.12, 22.37], [-4.29, 0.0, 23.96], [-1.43, 0.0, 23.96], [-8.52, -3.02, 25.45], [-2.92, 1.26, 25.57], [-2.87, 4.94, 25.5], [-4.33, -0.1, 26.83], [-1.45, -0.0, 26.75], [-8.74, -1.22, 28.17], [-8.66, -4.73, 27.96], [-2.78, 3.19, 27.9], [-0.87, -0.17, 29.37], [-9.99, -0.02, 6.91], [-5.73, 3.12, 8.43], [-8.71, 1.28, 8.3], [-5.6, -1.28, 8.3], [-10.02, 0.0, 9.66], [-7.16, 0.0, 9.5], [-2.81, -1.3, 10.87], [-5.78, 1.3, 10.87], [-5.72, -3.1, 10.84], [-10.02, 0.0, 12.49], [-7.16, 0.0, 12.49], [-5.73, 3.12, 14.08], [-8.59, 1.3, 14.09], [-5.73, -1.3, 14.09], [-10.02, 0.0, 15.36], [-7.16, 0.0, 15.36], [-2.86, -1.3, 16.63], [-5.73, 1.3, 16.63], [-5.73, -3.12, 16.64], [-10.02, 0.0, 18.23], [-7.16, 0.0, 18.23], [-5.73, 3.12, 19.81], [-8.59, 1.3, 19.82], [-5.73, -1.3, 19.82], [-10.02, 0.0, 21.09], [-7.16, 0.0, 21.09], [-2.86, -1.3, 22.36], [-5.73, 1.3, 22.36], [-5.73, -3.12, 22.37], [-10.02, 0.0, 23.96], [-7.16, 0.0, 23.96], [-5.82, 2.96, 25.59], [-8.54, 1.25, 25.63], [-5.71, -1.32, 25.55], [-10.05, -0.0, 26.9], [-7.16, -0.12, 26.96], [-2.61, -1.46, 28.1], [-5.66, 1.03, 28.28], [-5.73, -3.69, 28.53], [-3.67, 0.16, 29.4], [-4.3, 3.8, 46.82], [-4.16, -2.14, 46.8], [-4.03, 2.12, 46.39], [-2.71, -1.21, 46.4], [-3.7, 0.32, 45.86], [-1.09, -0.24, 45.84], [-3.5, 4.3, 45.08], [-2.09, 1.13, 45.07], [-5.35, -1.63, 44.64], [-2.61, -1.89, 44.64], [-2.46, 0.54, 43.34], [-3.29, 4.95, 43.34], [-2.37, -1.23, 42.96], [-5.71, -2.26, 42.96], [-4.8, 3.28, 42.24], [-4.09, -1.41, 42.24], [-1.75, 1.02, 41.52], [-3.19, 4.13, 41.52], [-1.67, -0.75, 41.16], [-3.7, 1.08, 41.17], [-3.56, 3.52, 39.81], [-3.44, -2.47, 39.81], [-5.39, -2.41, 39.46], [-2.04, -1.36, 39.46], [-3.04, 0.02, 38.73], [-3.29, 5.72, 38.73], [-4.76, -0.16, 38.01], [-1.43, 0.87, 38.01], [-4.68, -1.93, 37.65], [-4.8, 4.06, 37.65], [-1.8, 0.26, 36.3], [-4.55, 0.5, 36.3], [-4.58, 4.72, 35.94], [-5.05, -2.54, 35.94], [-4.15, 3.0, 35.24], [-3.45, -1.7, 35.23], [-1.09, 0.74, 34.5], [-4.44, -0.32, 34.49], [-3.87, 5.2, 34.15], [-3.04, 0.8, 34.14], [-4.83, -0.92, 32.79], [-5.64, 3.48, 32.86], [-4.75, -2.7, 32.39], [-4.25, 4.62, 32.45], [-2.38, -0.26, 31.72], [-2.61, 5.4, 31.67], [-4.15, -0.49, 30.99], [-0.8, 0.62, 30.98], [-3.93, -2.22, 30.69], [-4.12, 3.73, 30.71], [-6.2, -0.35, 46.82], [-8.93, -0.06, 46.8], [-5.94, -2.03, 46.39], [-7.48, 0.87, 46.4], [-5.61, -3.84, 45.86], [-5.86, 1.83, 45.84], [-5.41, 0.14, 45.08], [-6.86, 3.21, 45.07], [-10.13, 0.44, 44.64], [-7.38, 0.19, 44.64], [-7.23, 2.62, 43.34], [-5.2, 0.79, 43.34], [-7.15, 0.84, 42.96], [-10.48, -0.18, 42.96], [-6.71, -0.87, 42.24], [-8.87, 0.66, 42.24], [-6.52, 3.1, 41.52], [-5.1, -0.03, 41.52], [-6.45, 1.33, 41.16], [-5.61, -3.07, 41.17], [-5.47, -0.64, 39.81], [-8.22, -0.4, 39.81], [-10.16, -0.34, 39.46], [-6.81, 0.72, 39.46], [-7.82, 2.1, 38.73], [-5.2, 1.56, 38.73], [-6.67, -4.31, 38.01], [-6.2, 2.94, 38.01], [-9.46, 0.14, 37.65], [-6.71, -0.1, 37.65], [-6.57, 2.34, 36.3], [-6.46, -3.66, 36.3], [-6.49, 0.56, 35.94], [-9.82, -0.47, 35.94], [-6.06, -1.16, 35.22], [-8.21, 0.38, 35.22], [-5.87, 2.81, 34.52], [-6.35, -4.47, 34.47], [-5.79, 1.05, 34.14], [-4.95, -3.36, 34.12], [-9.54, 1.15, 32.76], [-7.55, -0.65, 32.79], [-9.53, -0.62, 32.41], [-6.13, 0.47, 32.41], [-7.15, 1.82, 31.62], [-4.57, 1.28, 31.68], [-8.95, 1.6, 30.9], [-5.53, 2.79, 31.15], [-8.69, -0.13, 30.47], [-6.01, -0.43, 30.56], [-8.11, -4.51, 46.82], [-2.25, 2.02, 46.8], [-10.71, 0.05, 46.39], [-9.39, -3.29, 46.4], [-10.38, -1.76, 45.86], [-7.77, -2.32, 45.84], [-7.32, -4.01, 45.08], [-8.77, -0.95, 45.07], [-3.45, 2.52, 44.64], [-9.29, -3.97, 44.64], [-9.14, -1.54, 43.34], [-7.11, -3.36, 43.34], [-9.05, -3.31, 42.96], [-3.8, 1.9, 42.96], [-8.62, -5.03, 42.24], [-2.19, 2.74, 42.24], [-8.43, -1.05, 41.52], [-7.01, -4.18, 41.52], [-8.35, -2.83, 41.16], [-10.38, -0.99, 41.17], [-7.37, -4.79, 39.81], [-1.53, 1.68, 39.81], [-3.48, 1.74, 39.46], [-8.72, -3.44, 39.46], [-9.72, -2.05, 38.73], [-7.11, -2.6, 38.73], [-2.85, 4.0, 38.01], [-8.11, -1.21, 38.01], [-2.78, 2.22, 37.65], [-8.62, -4.25, 37.65], [-8.48, -1.82, 36.3], [-2.64, 4.66, 36.3], [-8.4, -3.6, 35.94], [-3.14, 1.61, 35.94], [-7.95, -5.31, 35.22], [-1.52, 2.46, 35.24], [-7.77, -1.34, 34.49], [-2.53, 3.84, 34.52], [-7.69, -3.11, 34.1], [-9.71, -1.29, 34.13], [-2.89, 3.21, 32.85], [-0.84, 1.38, 32.82], [-2.8, 1.44, 32.41], [-8.07, -3.74, 32.36], [-9.04, -2.3, 31.6], [-6.46, -2.88, 31.61], [-2.33, 3.62, 31.1], [-7.42, -1.38, 31.09], [-2.04, 1.95, 30.71], [-7.93, -4.6, 30.63]], "largest_force_eV_per_A": 0.053}, "notes_on_the_results": {"warnings": ["Pb₂OClF's bare levels, and so the dipole, are those of its partly filled plane, and may be far from a real surface's. So may the line-up, where the crystals hardly bond.", "The joined cell has rearranged, moving an atom of F in Pb₂OClF by 3.5 Å, and another search could end elsewhere."]}, "run_times": ["structure search with the learned potential PET-MAD and D3 (230 atoms): 776 s on 16 vCPUs (AMD EPYC).", "r²SCAN+rVV10 potentials and edges of a bulk crystal in our DFT code, 2 runs (10 atoms): 8 s each on 16 vCPUs (AMD EPYC).", "HSE06 band edges of a bulk crystal in our DFT code, 2 runs (10 atoms): 8 to 20 s each on 16 vCPUs (AMD EPYC, Intel Xeon).", "r²SCAN+rVV10 relaxation of a slab in our DFT code, 3 runs (80 to 230 atoms): 147 to 2,253 s each on 16 vCPUs (Intel Xeon).", "r²SCAN+rVV10 single point of a slab in our DFT code, 3 runs (80 to 230 atoms): 45 to 230 s each on 16 vCPUs (Intel Xeon)."]}